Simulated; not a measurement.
{"reaction": "PtCl2(CO)2 + SiH2 → Pt(SiH2Cl)Cl(CO)2", "what": "Insertion in the gas: SiH2 inserts into the Pt–Cl bond.", "about": "One reaction of two uncharged molecules in the gas. The first is a precursor for atomic layer or chemical vapour deposition, a fragment of one or the product of its earlier exchanges, and the other a co-reactant, etchant, by-product or radical that it may meet. Such reactions run where doses overlap, and are only analogues of those on a surface. The reaction was listed by rule, so the same pair may react faster in another way, and its molecules may never have been made. Each is taken as a monomer, though some, such as BH3 and many of Al's, dimerise. Formulas show which atoms are joined, and no multiple bonds.", "method": {"program": "PySCF 2.15.1, in Gaussian basis sets with density fitting. Elements beyond Kr have scalar-relativistic core potentials, and lighter ones no relativity.", "search": "The learned potential OrbMol-v2 searched each molecule's shapes, conformers and spins. It sought the path from random guesses with the bonds half made, and by drawing the free molecules together, and followed each saddle down on both sides. Isomers of one complex are taken to interconvert freely.", "structures": "The lowest few forms of each molecule and the lowest path's saddles were relaxed in ωB97X-D3(BJ), in def2-TZVP with def2-SVP on C and H. So were that path's intermediates, and the reactants' complex and the deepest one where the potential binds them by over 34 kJ/mol, in one whole spin. That functional also gave the harmonic vibrations (by finite differences), the dipoles, the Mayer bond orders and the Hirshfeld charges, whose free atoms are spherical, spin-restricted Hartree–Fock ones.", "energies": "Single points on those structures in def2-TZVPD, with no counterpoise correction. ωB97M-V is the main method, and each molecule has the spin that is lowest in it. Open shells are unrestricted, and so is a singlet saddle, pair's complex or molecule with a partly filled d shell, where ωB97X-D3(BJ) finds that lower. Those states were tested for stability only in that functional, from which the others start. The d⁰ molecules of Cr, Ru and Os were tested too, unless a doubt says otherwise, but are taken as open shells only where all four functionals prefer that by 8 kJ/mol or more, since exact exchange favours it. Other singlet molecules are restricted and untested. r²SCAN has no exact exchange, and usually puts barriers too low. Spin–orbit coupling is left out, but for the levels of free O, OH and halogen atoms, which are from separate first-order PBE0 runs in our DFT code.", "CCSD(T)": "On restricted Hartree–Fock orbitals with a frozen core, in def2-TZVPP, plus MP2's change on going to def2-QZVPP. It isn't extrapolated to a complete basis. Transition metals' outer s and p shells, and the d shells of Ga to Br and In to I, are correlated in these valence bases with no counterpoise correction, which overbinds their saddles and complexes (by up to 26 kJ/mol, or 39%, in a few tests in MP2).", "thermal_terms": "Ideal gases at 1 bar, of rigid rotors with unscaled harmonic vibrations, each in one conformer. The entropy of modes under about 100 cm⁻¹ is damped by Grimme's formula. All the methods share these terms.", "rates": "Transition-state theory from the free reactants over each saddle, with Eckart's tunnelling. That is in series with their meeting, as hard spheres 5 Å across, and with the products' parting, by detailed balance with such a meeting (or for a single product, with its falling apart at kT/h). They're forward rates, in the limit of high pressure, with any complex in a steady state. An error of 10 kJ/mol changes one eightfold at 300 °C. The shared entropies' error can be tenfold too, and isn't in the spread."}, "known_errors": ["Against measurements on small molecules, ωB97M-V missed three of our five marks. Its reaction enthalpies are off by 7 kJ/mol on average (8%) in 27 cases with no transition metal, which passed, and by 20 (24%) in 14 with one, which missed. Its 16 rates of abstraction are off threefold on average, which passed. Its 12 other rates are off twentyfold, and their changes between like cases by 106%, which missed. The worst are its only two of transition metals: Ti(NMe2)4 with NH3 is ten million times too slow, for no known reason, and Fe(CO)4 with H2, which changes spin, 20,000 times too fast. Its 20 activation energies are off by 7 kJ/mol (42%), which missed. In that order CCSD(T), which lacks that Ti case, is off by 6%, 16%, elevenfold, eightfold and 21%. Four more cases have no calculated rate. Nearly all the rates are of silanes and germanes, and none is of Mo, W, Ru, Rh or Ir, nor of an exchange between centres, a silylation, an addition to an oxo or a transfer of O.", "In 47 random cases with a rate, most of them small, a separate search from other random starts gave one over ten times higher in 1 (2%), by 300,000 times, and over ten times lower in 2.", "DFT refines only the potential's lowest saddle for a stage, unless that fails. "], "molecules": {"PtCl2(CO)2": {"spin": "singlet", "reacting_bonds": ["Pt–Cl 2.28 Å, order 0.81"], "charges_e": ["Pt +0.33"], "dipole_D": 5.68, "symmetry_number": 2}, "SiH2": {"spin": "singlet", "dipole_D": 0.27, "symmetry_number": 2}, "Pt(SiH2Cl)Cl(CO)2": {"spin": "singlet", "reacting_bonds": ["Pt–Si 2.35 Å, order 0.85", "Si–Cl 2.08 Å, order 1.07"], "charges_e": ["Pt +0.20", "Si +0.18"], "dipole_D": 3.98, "symmetry_number": 1}}, "the_parted_bond_in_the_product": "Pt–Cl 3.71 Å, order 0.00", "reaction_enthalpy_at_298_K_kJ_mol": {"ωB97M-V": -349.7, "PW6B95-D3(BJ)": -352.0, "PBE0-D3(BJ)": -358.0, "r²SCAN-D4": -357.0, "CCSD(T)": -346.0, "range": "12.0 kJ/mol, 3% of their mean size", "signs": "agree"}, "of_which_zero_point_kJ_mol": 15.8, "reaction_entropy_at_298_K_J_mol_K": -150.4, "ωB97M-V_reaction_free_energy_at_1_bar_kJ_mol": {"100 °C": -293.0, "200 °C": -277.1, "300 °C": -261.2, "400 °C": -245.4}, "paths": [{"whole_spin": "singlet", "tries": 64, "path": "The lowest found. A lower one may exist.", "stages": [{"no_barrier": "On the potential the free reactants can fall together into the product with no barrier. ωB97X-D3(BJ) single points at 19 places on that approach, from +0 to -389 kJ/mol over those molecules in their lowest spins, show none over 4 kJ/mol, though one between two of them wouldn't show, and that functional and basis tend to bind more than ωB97M-V does."}], "lowest_complexes_found": [{"what": "the reactants' complex", "enthalpy_over_the_free_reactants_at_298_K_kJ_mol": {"ωB97M-V": -66.0, "PBE0-D3(BJ)": -83.3, "r²SCAN-D4": -85.5, "range": "19.5 kJ/mol, 25% of their mean size", "signs": "agree"}, "entropy_at_298_K_J_mol_K": -146.3, "parting": ["Pt–Cl 2.34 Å, order 0.59"], "forming": ["Pt–Si 3.16 Å, order 0.13", "Si–Cl 2.39 Å, order 0.57"], "charge_on_the_first_reactants_atoms_e": 0.24}]}], "rates": {"no_saddle": "The methods enter only by the reaction's free energy, so their agreement says nothing of the rate's error.", "°C": [100, 200, 300, 400], "log10_rate_constant_cm3_per_molecule_and_s": {"hard spheres": [-9.4, -9.3, -9.3, -9.2]}, "ωB97M-V_log10_chance_per_collision": [0.0, 0.0, 0.0, 0.0], "ωB97M-V_limited_at_300_°C_by": "the reactants' meeting, so this is only a ceiling, and the need to line up can make the real rate far lower"}, "doubts": ["A single product has to lose its energy in collisions, so at a reactor's low pressure the rate can be far lower, or the product may fall apart in another way."], "notes_on_the_results": {"doubts": ["A complex didn't converge in PW6B95-D3(BJ)."]}, "run_times": ["search over shapes, conformers and spins, with the learned potential OrbMol-v2, 3 runs (3 to 10 atoms): 13 to 29 s each on 4 vCPUs (AMD EPYC, Intel Xeon).", "ωB97X-D3(BJ) relaxations and vibrations, and single points in four functionals, in PySCF (7 atoms): 2,332 s on 16 vCPUs (AMD EPYC).", "ωB97X-D3(BJ) relaxations and vibrations, and single points in four functionals, in PySCF (3 atoms): 13 s on 4 vCPUs (AMD EPYC).", "ωB97X-D3(BJ) relaxations and vibrations, and single points in four functionals, in PySCF (10 atoms): 1,245 s on 8 vCPUs (AMD EPYC).", "search for a reaction's path, with the learned potential OrbMol-v2 (10 atoms): 162 s on 16 vCPUs (AMD EPYC).", "ωB97X-D3(BJ) single points along a path, in PySCF (10 atoms): 531 s on 8 vCPUs (AMD EPYC).", "ωB97X-D3(BJ) relaxation of a complex, its vibrations, and single points in four functionals, in PySCF (10 atoms): 2,793 s on 8 vCPUs (AMD EPYC).", "CCSD(T) in a triple-zeta basis, and MP2 in that and a quadruple-zeta one, in PySCF, 2 runs (7 to 10 atoms): 822 to 2,338 s each on 16 vCPUs (AMD EPYC).", "CCSD(T) in a triple-zeta basis, and MP2 in that and a quadruple-zeta one, in PySCF (3 atoms): 7 s on 4 vCPUs (AMD EPYC)."]}